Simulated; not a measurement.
{"formula": "Fr2NbF6", "space_group": "C2/m", "property": "magnetic ground state among collinear orders", "method": {"name": "r²SCAN", "program": "dft", "known_error": "On insulators without a U in our tests, it told rightly whether a magnet has a net moment or is an antiferromagnet in 124 of 135, missed measured ordered moments by 0.4 μB on average, and gave an order to 9 of 22 that really have none."}, "notes": ["The moments are spins alone, and a site's is that within a sphere whose radius is about 0.4 of its atom's shortest bond. That holds only a third to three quarters of a 4d or 5d ion's spin.", "The values with spin–orbit coupling rest on a further run, with no atom moved and the spins started along c. All the others leave it out.", "Nearly all the compounds of Fr from which the hull is built are copies of like elements' compounds, so a missing competing phase is likelier than usual."], "caution": "Some of these results are doubtful; see the notes after them.", "values": {"magnetic_order": "ferromagnetic", "kind_of_order_is_decided_in_this_method": false, "net_moment_μB_per_formula_unit": 1.0, "magnetisation_T": 0.064, "site_moments_μB": {"Nb": 0.47}, "with_spin_orbit": {"sizes_of_spin_moments_μB": {"Nb": 0.47}, "net_spin_moment_μB_per_formula_unit": 1.0}, "without_it_on_the_same_k_points": {"sizes_of_spin_moments_μB": {"Nb": 0.47}, "net_spin_moment_μB_per_formula_unit": 1.0}, "list_of_orders_from_another_structure_or_filling": [{"order": "spins opposed in none of the Nb–Nb pairs at 5.09 Å and half at 6.40 Å", "energy_meV_per_magnetic_atom": -0.1}, {"order": "parallel spins", "energy_meV_per_magnetic_atom": 0}, {"order": "spins opposed in all of the Nb–Nb pairs at 5.09 Å and none at 6.40 Å", "energy_meV_per_magnetic_atom": 0.0}, {"order": "spins opposed in none of the Nb–Nb pairs at 5.09 Å and all at 6.40 Å", "energy_meV_per_magnetic_atom": 0.0}]}, "structure": {"cell": {"a": 11.002, "b": 6.554, "c": 5.09, "beta": 90.78}, "sites": [["Fr", "4i", 0.3343, 0, 0.2987], ["Nb", "2a", 0, 0, 0], ["F", "4i", 0.1394, 0, 0.7665], ["F", "8j", 0.075, 0.227, 0.2119]], "relaxed_in": "r²SCAN", "starting_structure": "a guess, made by putting other elements into another crystal's structure, with its cell estimated from like compounds, by learned potentials and a fit to DFT's volumes"}, "ground_state": {"method": "r²SCAN", "program": "dft", "energy_above_hull_meV_per_atom": 0}, "notes_on_the_results": {"notes": ["By their coarse meshes of k-points, the list's energies can be several meV off.", "The runs in the list of orders had another structure, spin state or filling of the orbitals than the ground state, so their energies don't measure the coupling of its spins.", "The lowest orders that were compared lie within 1 meV per magnetic atom of each other, so in this method the crystal would order only below about 10 K, if at all, unless other pairs of spins couple more strongly.", "The crystal's relaxation began in space group P-3m1 with 9 atoms in the primitive cell, and didn't keep that symmetry.", "The magnetic order is undecided, since the lowest states are too close to rank with confidence. One of them has opposed spins and no net moment, and the values are for another.", "No state is clearly lower than this one, of those found from 13 collinear starts. The list's distances and energies, per Nb, are from rougher runs with fewer k-points, on one structure close to the final one. With the two compared states relaxed and with the full k-points, the best other state lies 0.1 meV per Nb lower. That is so slight that parallel spins are shown by convention. The list leaves out further states, from +0.2 up.", "The starting structure's symmetry leaves electrons in a partly filled degenerate level, so strains that split it were tried too, and led to this state.", "Parallel spins gain 199 meV per Nb on leaving the crystal's symmetry, under which the electrons share a degenerate level's orbitals equally. That comes from filling some of those orbitals rather than others, together with the distortion, and mostly from the filling if the atoms hardly move.", "Without a U, the gap in r²SCAN of a compound with moments on an open d shell can be several times too narrow."]}}